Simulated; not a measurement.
{"material": "P4/nmm Bi₂OS₂(001) on R-3m MgAl₂Se₄(0001)", "family": "junctions of semiconductors and insulators", "design": {"substrate": "MgAl2Se4", "film": "Bi2OS2", "fit": 1}, "method": "One abrupt interface between two stoichiometric slabs in vacuum, at 0 K, with the film strained to the substrate. Indices are on the axes of each space group's standard setting. Each crystal was relaxed beforehand in r²SCAN+rVV10 in VASP. The learned potential PET-MAD ranked its faces and endings, and with D3 chose the arrangement, and but for magnetic metals and some other magnets set the film's thinning and inner displacements and each slab's far face, which DFT holds as they are. r²SCAN+rVV10 in our DFT code (PAW, 480 eV, dipole correction) relaxed up to 6 Å on each side of the interface, and the same atoms of each slab alone, for up to three pairs of endings. The values are those of the pair with the highest work of separation less the cost of its two cuts, which is the potential's less what the bare slabs gain in DFT. Band edges are those of the unstrained bulk crystals in HSE06, plus any spin–orbit shift, lined up by the atoms' potentials in each slab's middle, and followed to the interface along any field there. The spin–orbit shifts of Bi₂OS₂ are HSE06's own, on that build. They're how far the whole zone's edges move, against the mean potential, when the coupling is turned on. The spin–orbit shifts of MgAl₂Se₄ are from r²SCAN in VASP.", "check_against_measurements": {"summary": "The valence offsets were compared with published measurements on 103 pairs, whatever face was measured, and the conduction offsets on 40, many of them derived from measured gaps. They were 0.91 and 0.93 eV off (root mean square). Half of the valence offsets were within 0.38 eV, but 19 missed by over 1 eV, and the worst by 3.9 eV. Sorted afterwards, those with a face that is said to be made neutral by a partly filled plane, or with a warning of a field, did no better than predicting no change, and those with a gap of over 6 eV were about 1.2 eV off. The work and the dipole are unchecked. About a fifth of the library was added after this comparison: most of its magnets, ordered alloys and semimetals, every crystal of over 24 atoms, and those with Pr, Nd or a noble gas.", "properties": {"valence offset": {"bar": "missed, with a mean error in a change of 0.92 eV, against a bar of 0.35 and 1.76 for predicting no change", "least_change_taken_as_resolved": "0.95 eV"}, "conduction offset": {"bar": "missed, with a mean error in a change of 0.70 eV, against a bar of 0.35 and 1.42 for predicting no change", "least_change_taken_as_resolved": "0.95 eV"}}}, "known_limit": "Our DFT code often warns that a k-mesh, which is shifted off Γ, lacks the crystal's symmetry. For 107 bulk crystals with that warning, the HSE06 gaps were within 0.1 eV of VASP's. Its effect on the slabs is untested.", "warnings": ["Nothing tests how far the two crystals would react in time, or whether this interface could be grown. Other faces, endings or oxygen contents can give very different values."], "caution": "Some of these results are doubtful; see the notes after them.", "substrate": {"formula": "MgAl2Se4", "space_group": "R-3m", "lattice_lengths_A": [3.874, 3.874, 38.571], "face": "(0001)", "cells_in_the_ending": 1, "outer_planes_before_relaxing": "Se, Al at 1.1 Å", "on_the_relaxed_bare_face": "each element's outermost atom lies at a depth of 0.0 Å for Se, 1.1 Å for Al and 4.8 Å for Mg", "hse06_gap_eV": 1.96, "r2scan_rvv10_gap_without_spin_orbit_coupling_eV": 1.75, "spin_orbit_coupling_included": true, "bare_ionisation_energy_eV": 5.39, "bare_electron_affinity_eV": 3.43}, "film": {"formula": "Bi2OS2", "space_group": "P4/nmm", "lattice_lengths_A": [3.951, 3.951, 13.92], "face": "(001)", "cells_in_the_ending": 1, "outer_planes_before_relaxing": "S, Bi at 0.4 Å, S at 2.9 Å", "on_the_relaxed_bare_face": "each element's outermost atom lies at a depth of 0.0 Å for S, 0.3 Å for Bi and 5.4 Å for O", "note": "The lattice lengths are the unstrained crystal's, and the bare levels the strained film's.", "hse06_gap_eV": 0.66, "r2scan_rvv10_gap_without_spin_orbit_coupling_eV": 1.16, "spin_orbit_coupling_included": true, "bare_ionisation_energy_eV": 5.41, "bare_electron_affinity_eV": 4.75}, "fit": "5 cells of Bi₂OS₂(001) on 6 of MgAl₂Se₄(0001), with [100] along [1-210], in 78.0 Å² and 184 atoms; the film is strained by +1.9% and −1.9% in the plane and +0.2% along its normal", "values": {"valence_offset_eV": 0.11, "conduction_offset_eV": -1.19, "work_of_separation_J_per_m2": 0.25, "shortest_distance_across_A": 3.69, "interface_dipole_eV": 0.13, "alignment": "between types I and II, as the two valence edges are nearly level"}, "standard_errors": {}, "definitions": {"valence_offset_eV": "The film's valence edge less the substrate's.", "conduction_offset_eV": "The film's conduction edge less the substrate's.", "work_of_separation_J_per_m2": "The energy to part the interface into two relaxed slabs, with the film still strained.", "shortest_distance_across_A": "The shortest distance between an atom of the substrate and one of the film.", "interface_dipole_eV": "How far joining raises the film's levels against the substrate's, from where a common vacuum level puts them."}, "search": ["the learned potential PET-MAD, with D3's dispersion, relaxed 32 placings, and has a work of separation of 0.25 J/m² for this one", "MgAl₂Se₄ ends, before relaxing and in one cell of its face, in Se, Al at 1.1 Å", "Bi₂OS₂ ends, before relaxing and in one cell of its face, in S, Bi at 0.4 Å, S at 2.9 Å"], "other_endings": [], "bonding": "shortest distance across 3.69 Å (S–Se, the film's atom first); contacts within 1.17 times their covalent radii and 0.7 Å of both atoms' shortest: none", "structure": {"cell_A": [[3.874, 0.0, 0.0], [0.0, 20.131, 0.0], [0.0, 0.0, 64.0]], "symbols": "Se Al Se Mg Se Al Se Se Al Se Mg Se Al Se Se Al Se Mg Se Al Se Se Al Se Mg Se Al Se Se Al Se Mg Se Al Se Se Al Se Mg Se Al Se Se Al Se Mg Se Al Se Se Al Se Mg Se Al Se Se Al Se Mg Se Al Se Se Al Se Mg Se Al Se Se Al Se Mg Se Al Se Se Al Se Mg Se Al Se S Bi S Bi O O Bi S Bi S S Bi S Bi O O Bi S Bi S S Bi S Bi O O Bi S Bi S S Bi S Bi O O Bi S Bi S S Bi S Bi O O Bi S Bi S S Bi S Bi O O Bi S Bi S S Bi S Bi O O Bi S Bi S S Bi S Bi O O Bi S Bi S S Bi S Bi O O Bi S Bi S S Bi S Bi O O Bi S Bi S", "substrate_atoms": 84, "positions_from_the_learned_potential_A": [[1.94, 1.1, 6.69], [0.0, 2.22, 7.75], [0.0, 2.24, 10.03], [1.94, 1.12, 11.47], [1.94, 3.36, 12.9], [3.87, 0.0, 15.18], [1.94, 1.12, 16.24], [1.94, 3.36, 19.55], [1.94, 1.12, 20.61], [1.94, 1.12, 22.89], [0.0, 0.0, 24.32], [3.87, 2.23, 25.78], [0.0, 2.23, 28.07], [0.0, 20.11, 29.1], [0.0, 4.46, 6.69], [1.94, 5.58, 7.75], [1.94, 5.59, 10.03], [3.87, 4.47, 11.47], [3.87, 6.71, 12.9], [1.94, 3.36, 15.18], [0.0, 4.47, 16.24], [3.87, 6.71, 19.55], [3.87, 4.47, 20.61], [0.0, 4.47, 22.89], [1.94, 3.36, 24.32], [1.94, 5.59, 25.76], [1.94, 5.61, 28.04], [1.94, 3.37, 29.11], [1.94, 7.81, 6.69], [0.0, 8.93, 7.75], [0.0, 8.95, 10.03], [1.94, 7.83, 11.47], [1.94, 10.07, 12.9], [3.87, 6.71, 15.18], [1.94, 7.83, 16.24], [1.94, 10.07, 19.55], [1.94, 7.83, 20.61], [1.94, 7.83, 22.89], [0.0, 6.71, 24.32], [3.87, 8.95, 25.75], [3.87, 8.96, 28.03], [3.87, 6.74, 29.08], [0.0, 11.17, 6.69], [1.94, 12.29, 7.75], [1.94, 12.3, 10.03], [3.87, 11.18, 11.47], [3.87, 13.42, 12.9], [1.94, 10.07, 15.18], [0.0, 11.18, 16.24], [3.87, 13.42, 19.55], [3.87, 11.18, 20.61], [0.0, 11.18, 22.89], [1.94, 10.07, 24.32], [1.94, 12.3, 25.74], [1.94, 12.28, 28.01], [1.93, 10.07, 29.09], [1.94, 14.52, 6.69], [0.0, 15.64, 7.75], [0.0, 15.66, 10.03], [1.94, 14.54, 11.47], [1.94, 16.78, 12.9], [3.87, 13.42, 15.18], [1.94, 14.54, 16.24], [1.94, 16.78, 19.55], [1.94, 14.54, 20.61], [1.94, 14.54, 22.89], [0.0, 13.42, 24.32], [3.87, 15.66, 25.76], [3.87, 15.63, 28.04], [0.0, 13.39, 29.07], [0.0, 17.88, 6.69], [1.94, 19.0, 7.75], [1.94, 19.01, 10.03], [3.87, 17.89, 11.47], [3.87, 20.13, 12.9], [1.94, 16.78, 15.18], [0.0, 17.89, 16.24], [3.87, 20.13, 19.55], [3.87, 17.89, 20.61], [0.0, 17.89, 22.89], [1.94, 16.78, 24.32], [1.94, 19.01, 25.77], [1.94, 18.99, 28.05], [1.93, 16.74, 29.1], [1.86, 11.83, 57.31], [3.79, 13.84, 56.97], [3.8, 13.84, 54.48], [1.86, 11.83, 53.15], [1.86, 13.84, 51.91], [3.8, 11.83, 51.88], [3.8, 13.84, 50.64], [1.86, 11.83, 49.28], [1.86, 11.83, 46.78], [3.8, 13.84, 46.41], [1.86, 11.83, 43.43], [3.8, 13.84, 43.07], [3.8, 13.84, 40.56], [1.86, 11.83, 39.21], [1.86, 13.84, 37.97], [3.8, 11.83, 37.93], [3.8, 13.84, 36.69], [1.86, 11.81, 35.37], [1.85, 11.84, 32.89], [3.81, 13.84, 32.74], [1.86, 7.81, 57.31], [3.79, 9.82, 56.97], [3.8, 9.82, 54.48], [1.86, 7.8, 53.15], [1.86, 9.82, 51.91], [3.8, 7.8, 51.88], [3.8, 9.82, 50.64], [1.86, 7.8, 49.28], [1.86, 7.8, 46.78], [3.8, 9.81, 46.41], [1.86, 7.8, 43.43], [3.8, 9.82, 43.07], [3.8, 9.82, 40.56], [1.86, 7.8, 39.21], [1.86, 9.82, 37.97], [3.8, 7.8, 37.93], [3.8, 9.82, 36.69], [1.86, 7.81, 35.36], [1.85, 7.81, 32.88], [3.81, 9.8, 32.54], [1.86, 3.78, 57.31], [3.79, 5.79, 56.97], [3.8, 5.79, 54.48], [1.86, 3.78, 53.15], [1.86, 5.79, 51.91], [3.8, 3.78, 51.88], [3.8, 5.79, 50.64], [1.86, 3.78, 49.28], [1.86, 3.78, 46.78], [3.8, 5.79, 46.41], [1.86, 3.78, 43.43], [3.8, 5.79, 43.07], [3.8, 5.79, 40.56], [1.86, 3.78, 39.21], [1.86, 5.79, 37.97], [3.8, 3.78, 37.93], [3.8, 5.79, 36.69], [1.86, 3.76, 35.39], [1.85, 3.78, 32.9], [3.81, 5.76, 32.64], [1.86, 19.89, 57.31], [3.79, 1.76, 56.97], [3.8, 1.76, 54.48], [1.86, 19.88, 53.15], [1.86, 1.76, 51.91], [3.8, 19.88, 51.88], [3.8, 1.76, 50.64], [1.86, 19.88, 49.28], [1.86, 19.88, 46.78], [3.8, 1.76, 46.41], [1.86, 19.88, 43.43], [3.8, 1.76, 43.07], [3.8, 1.76, 40.56], [1.86, 19.88, 39.21], [1.86, 1.76, 37.97], [3.8, 19.88, 37.93], [3.8, 1.76, 36.69], [1.86, 19.88, 35.34], [1.85, 19.9, 32.86], [3.81, 1.76, 32.53], [1.86, 15.86, 57.31], [3.79, 17.87, 56.97], [3.8, 17.87, 54.48], [1.86, 15.86, 53.15], [1.86, 17.87, 51.91], [3.8, 15.85, 51.88], [3.8, 17.87, 50.64], [1.86, 15.85, 49.28], [1.86, 15.85, 46.78], [3.8, 17.87, 46.41], [1.86, 15.86, 43.43], [3.8, 17.87, 43.07], [3.8, 17.87, 40.56], [1.86, 15.86, 39.21], [1.86, 17.87, 37.97], [3.8, 15.85, 37.93], [3.8, 17.87, 36.69], [1.86, 15.89, 35.39], [1.85, 15.89, 32.9], [3.81, 17.85, 32.51]], "relaxed_positions_A": [[1.94, 1.1, 6.69], [0.0, 2.22, 7.75], [0.0, 2.24, 10.03], [1.94, 1.12, 11.47], [1.94, 3.36, 12.9], [3.87, 0.0, 15.18], [1.94, 1.12, 16.24], [1.94, 3.36, 19.55], [1.94, 1.12, 20.61], [1.94, 1.12, 22.89], [0.0, 0.0, 24.32], [3.87, 2.24, 25.78], [-0.0, 2.23, 28.07], [0.0, 20.11, 29.12], [0.0, 4.46, 6.69], [1.94, 5.58, 7.75], [1.94, 5.59, 10.03], [3.87, 4.47, 11.47], [3.87, 6.71, 12.9], [1.94, 3.36, 15.18], [0.0, 4.47, 16.24], [3.87, 6.71, 19.55], [3.87, 4.47, 20.61], [0.0, 4.47, 22.89], [1.94, 3.36, 24.32], [1.94, 5.59, 25.76], [1.94, 5.6, 28.05], [1.94, 3.36, 29.12], [1.94, 7.81, 6.69], [0.0, 8.93, 7.75], [0.0, 8.95, 10.03], [1.94, 7.83, 11.47], [1.94, 10.07, 12.9], [3.87, 6.71, 15.18], [1.94, 7.83, 16.24], [1.94, 10.07, 19.55], [1.94, 7.83, 20.61], [1.94, 7.83, 22.89], [0.0, 6.71, 24.32], [3.87, 8.95, 25.75], [3.87, 8.96, 28.03], [3.87, 6.74, 29.08], [0.0, 11.17, 6.69], [1.94, 12.29, 7.75], [1.94, 12.3, 10.03], [3.87, 11.18, 11.47], [3.87, 13.42, 12.9], [1.94, 10.07, 15.18], [0.0, 11.18, 16.24], [3.87, 13.42, 19.55], [3.87, 11.18, 20.61], [0.0, 11.18, 22.89], [1.94, 10.07, 24.32], [1.94, 12.3, 25.74], [1.94, 12.29, 28.02], [1.93, 10.07, 29.09], [1.94, 14.52, 6.69], [0.0, 15.64, 7.75], [0.0, 15.66, 10.03], [1.94, 14.54, 11.47], [1.94, 16.78, 12.9], [3.87, 13.42, 15.18], [1.94, 14.54, 16.24], [1.94, 16.78, 19.55], [1.94, 14.54, 20.61], [1.94, 14.54, 22.89], [0.0, 13.42, 24.32], [3.87, 15.66, 25.76], [3.87, 15.64, 28.04], [0.0, 13.39, 29.07], [0.0, 17.88, 6.69], [1.94, 19.0, 7.75], [1.94, 19.01, 10.03], [3.87, 17.89, 11.47], [3.87, 20.13, 12.9], [1.94, 16.78, 15.18], [0.0, 17.89, 16.24], [3.87, 20.13, 19.55], [3.87, 17.89, 20.61], [0.0, 17.89, 22.89], [1.94, 16.78, 24.32], [1.94, 19.01, 25.77], [1.94, 19.0, 28.06], [1.93, 16.75, 29.11], [1.86, 11.84, 57.32], [3.79, 13.85, 56.98], [3.8, 13.85, 54.49], [1.86, 11.83, 53.16], [1.86, 13.84, 51.92], [3.8, 11.83, 51.88], [3.8, 13.84, 50.64], [1.86, 11.83, 49.29], [1.86, 11.83, 46.78], [3.8, 13.84, 46.42], [1.86, 11.83, 43.44], [3.8, 13.84, 43.07], [3.8, 13.84, 40.57], [1.86, 11.83, 39.21], [1.86, 13.84, 37.98], [3.8, 11.83, 37.94], [3.8, 13.84, 36.7], [1.86, 11.81, 35.37], [1.86, 11.84, 32.89], [3.81, 13.83, 32.73], [1.86, 7.81, 57.32], [3.79, 9.82, 56.98], [3.8, 9.82, 54.49], [1.86, 7.81, 53.16], [1.86, 9.82, 51.92], [3.8, 7.8, 51.88], [3.8, 9.82, 50.64], [1.86, 7.8, 49.29], [1.86, 7.8, 46.78], [3.8, 9.82, 46.42], [1.86, 7.81, 43.44], [3.8, 9.82, 43.07], [3.8, 9.82, 40.57], [1.86, 7.81, 39.21], [1.86, 9.82, 37.98], [3.8, 7.8, 37.94], [3.8, 9.82, 36.7], [1.86, 7.81, 35.36], [1.86, 7.81, 32.88], [3.81, 9.79, 32.54], [1.86, 3.78, 57.32], [3.79, 5.79, 56.98], [3.8, 5.79, 54.49], [1.86, 3.78, 53.16], [1.86, 5.79, 51.92], [3.8, 3.78, 51.88], [3.8, 5.79, 50.64], [1.86, 3.78, 49.29], [1.86, 3.78, 46.78], [3.8, 5.79, 46.42], [1.86, 3.78, 43.44], [3.8, 5.79, 43.07], [3.8, 5.79, 40.57], [1.86, 3.78, 39.21], [1.86, 5.79, 37.98], [3.8, 3.78, 37.94], [3.8, 5.79, 36.7], [1.86, 3.76, 35.4], [1.86, 3.78, 32.91], [3.81, 5.75, 32.65], [1.86, 19.89, 57.32], [3.79, 1.77, 56.98], [3.8, 1.77, 54.49], [1.86, 19.88, 53.16], [1.86, 1.77, 51.92], [3.8, 19.88, 51.88], [3.8, 1.77, 50.64], [1.86, 19.88, 49.29], [1.86, 19.88, 46.78], [3.8, 1.76, 46.42], [1.86, 19.88, 43.44], [3.8, 1.77, 43.07], [3.8, 1.77, 40.57], [1.86, 19.88, 39.21], [1.86, 1.77, 37.98], [3.8, 19.88, 37.94], [3.8, 1.77, 36.7], [1.86, 19.88, 35.34], [1.86, 19.9, 32.86], [3.81, 1.75, 32.54], [1.86, 15.86, 57.32], [3.79, 17.87, 56.98], [3.8, 17.87, 54.49], [1.86, 15.86, 53.16], [1.86, 17.87, 51.92], [3.8, 15.86, 51.88], [3.8, 17.87, 50.64], [1.86, 15.86, 49.29], [1.86, 15.86, 46.78], [3.8, 17.87, 46.42], [1.86, 15.86, 43.44], [3.8, 17.87, 43.07], [3.8, 17.87, 40.57], [1.86, 15.86, 39.21], [1.86, 17.87, 37.98], [3.8, 15.86, 37.94], [3.8, 17.87, 36.7], [1.86, 15.89, 35.39], [1.86, 15.88, 32.9], [3.81, 17.85, 32.52]], "largest_force_eV_per_A": 0.026}, "notes_on_the_results": {"warnings": ["The comparison with measurements had no search of the whole zone, and took every spin–orbit shift from r²SCAN, so it doesn't test how the edges of Bi₂OS₂ are found here."]}, "run_times": ["structure search with the learned potential PET-MAD and D3 (184 atoms): 294 s on 16 vCPUs (AMD EPYC).", "r²SCAN+rVV10 potentials and edges of a bulk crystal in our DFT code, 2 runs (7 to 10 atoms): 5 to 10 s each on 16 vCPUs (AMD EPYC).", "HSE06 band edges of a bulk crystal in our DFT code, 2 runs (7 to 10 atoms): 9 to 10 s each on 16 vCPUs (AMD EPYC).", "r²SCAN+rVV10 relaxation of a slab in our DFT code, 3 runs (84 to 184 atoms): 188 to 1,216 s each on 16 vCPUs (Intel Xeon).", "r²SCAN+rVV10 single point of a slab in our DFT code, 3 runs (84 to 184 atoms): 91 to 537 s each on 16 vCPUs (Intel Xeon).", "HSE06 band edges of MgAl₂Se₄, at listed points and over the zone, in our DFT code (7 atoms): 17 s on 16 vCPUs (AMD EPYC).", "HSE06 band edges of Bi₂OS₂, at listed points and over the zone, in our DFT code (10 atoms): 23 s on 16 vCPUs (Intel Xeon).", "HSE06 band edges of Bi₂OS₂ over the zone, without and with spin–orbit coupling, each started from r²SCAN, in our DFT code (10 atoms): 63 s on 16 vCPUs (Intel Xeon)."]}